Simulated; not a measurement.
{"formula": "RaSr3Br8", "space_group": "I4/mmm", "property": "effective masses", "method": {"name": "r²SCAN+rVV10 without spin–orbit coupling or phonons, as the bare bands' conductivity masses, averaged over each edge's carriers at 300 K", "program": "The DFT code and BoltzTraP2 26.3.1", "known_error": "In our tests against HSE06 with spin–orbit coupling, r²SCAN's mean masses were 8% off for the electrons of 12 semiconductors and 13% off for the holes of nine, which were mostly too light."}, "notes": ["A carrier's mass is the harmonic mean over directions.", "The distance to the next band is the least at one k-point, among the states within 0.1 eV of the edge.", "Spin–orbit coupling on its heavy atoms can change the masses markedly.", "The remaining notes are on the crystal's structure and ground state.", "Nearly all the compounds of Ra from which the hull is built are copies of like elements' compounds, so a missing competing phase is likelier than usual.", "The gap of a halide in r²SCAN+rVV10 is typically 25 to 35% too narrow, by our tests."], "structure": {"cell": {"a": 7.485, "c": 14.949}, "sites": [["Ra", "2a", 0, 0, 0], ["Sr", "2b", 0, 0, 0.5], ["Sr", "4d", 0, 0.5, 0.25], ["Br", "16m", 0.2424, 0.2424, 0.3714]], "relaxed_in": "r²SCAN+rVV10", "starting_structure": "a guess, made by putting other elements into another crystal's structure, with its cell estimated from like compounds, by learned potentials and a fit to DFT's volumes"}, "values": {"electron_mass_mₑ": 0.37, "electron_masses_by_direction_mₑ": {"in the ab plane": 0.36, "along c": 0.37}, "electron_density_of_states_mass_mₑ": 0.36, "effective_density_of_conduction_states_at_300_K_per_cm3": 5.3e+18, "conduction_bottom_at": "Γ", "distance_to_the_next_conduction_band_eV": 0.33, "hole_mass_mₑ": 1.0, "hole_masses_by_direction_mₑ": {"in the ab plane": 1.1, "along c": 0.86}, "hole_density_of_states_mass_mₑ": 2.8, "effective_density_of_valence_states_at_300_K_per_cm3": 1.2e+20, "valence_top_at": "Γ", "distance_to_the_next_valence_band_eV": 0.0}, "ground_state": {"method": "r²SCAN+rVV10", "program": "dft", "energy_above_hull_meV_per_atom": 33, "magnetic_order": "none"}, "run_times": {"this_property": ["r²SCAN+rVV10 single point with band energies (12 atoms, 3×3×3 k-mesh, bands at 20 k-points): 48 s on 4 vCPUs (Intel Xeon).", "r²SCAN+rVV10 single point with band energies, 5 runs (12 atoms, 3×3×3 k-mesh): from 33 s (bands at 118 k-points) to 62 s (bands at 320 k-points) on 16 vCPUs (Intel Xeon), summing to 4.0 min.", "BoltzTraP2, band interpolation and Boltzmann transport (12 atoms, 12 bands, 616 irreducible k-points): 16 s on 4 vCPUs (AMD EPYC).", "Together these used 67 vCPU-minutes."]}}